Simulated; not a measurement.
{"title": "Electromigration barriers: the Si vacancy in HfSi2", "crystal": {"formula": "HfSi2", "structure": "C49", "space group": "Cmcm (63)", "r²SCAN conventional cell's edges in Å, and its angles": [3.656, 14.59, 3.641, 90.0, 90.0, 90.0]}, "method": "Plane-wave PAW DFT in our DFT code, in a periodic cell of 108 sites, at the perfect crystal's lattice at 0 K, with no spin–orbit coupling or zero-point energy. The learned potential PET-MAD proposed the starting structures, and gives none of the values. Structures and vibrations are r²SCAN's, without spin, with 0.25 eV of Gaussian smearing and k-points about 0.24 Å⁻¹ apart. Energies are single points on an interpolated mesh that is three times as fine, extrapolated from 0.15 eV of smearing to none, each with a search for lower electronic and magnetic states at 0.34 Å⁻¹. PBEsol and RPBE take those structures, scaled to their own volumes of the crystal. The smooth cutoff's middle is 360 eV in r²SCAN and 360 eV in the others. Each energy is corrected to zero pressure, by r²SCAN's stress and bulk modulus. The vibrations of the saddle of hop 4 were run separately, in 10 minutes on an H100, and aren't among its listed runs.", "lab_check": "This method missed its lab check. The main method differed from the measured values of 12 energies of vacancies' formation and migration by 12% on average; 5 elements' activation energies of self-diffusion by 3% on average; 5 elements' diffusion coefficients at high temperatures by a factor of 6.9 on average (all too low); 7 tracers' activation energies in compounds by 27% on average (5 too high); and 4 tracers' diffusion coefficients in compounds by a factor of 110 on average (all too low). Those are in Al, Co, Cu, Mo, MoSi2, Ni2Si, Ni3Al, NiAl, TiAl and W, and we found no firm value for Ru, Rh or Ir. Only the compounds' tracers were outside our limits. Compounds were taken as exactly stoichiometric, though a slight excess of one element can move their energies by more than these misses.", "our_tests": "In r²SCAN, in five or six crystals of high symmetry, cells of over twice the size moved 24 single defects' formation energies by 2% on average (0.13 eV at most), and 10 vacancies' barriers by 2% (0.08 eV). One of those cells' 9 searches for an interstitial missed its lowest form, by 0.2 eV. Denser k-points moved such energies by under 1% on average, and prefactors by up to threefold. A second search, on another potential, repeated 20 of 20 defects' barriers, and VASP's single points differed on 13 by under 1% on average (0.04 eV at most). A search can still miss a lower form or route. ", "about": "As this defect travels it carries 1 Si atom the other way. A migration barrier is the highest saddle of the lowest route found on which the defect advances without end, over the lowest form that has the same atoms, which needn't lie on that route. How much it carries depends on its number too, so the activation energy adds its formation energy, with atoms taken from or given to the bulk. That is an effective energy at 300 °C, with the chemical potentials that the bulk's single defects set at the exact composition. Rates are from classical harmonic transition-state theory, with the forms in equilibrium with each other, and are poor for barriers under about 0.15 eV. All methods use r²SCAN's vibrations of all the free atoms, in which any mode under 1.0 THz counts as that, but for a saddle's unstable one. Diffusion is that of a walk on the listed hops. A hop with no prefactor of its own takes that of r²SCAN's limiting one, and a form with no vibrations of its own takes the entropy of r²SCAN's lowest. The walk's count of parallel paths can be threefold off. The temperatures stand for a working chip, an accelerated test and the hottest step in making its wiring, at zero pressure. The current's force isn't calculated here. Lengths are in Å, volumes in Å³, charges in e and moments in μB. Bader charges are rough, and are left out where the program found their basins unstable.", "search": {"about": "The potential tried hops of near atoms of either element into an empty site, and of two in a chain where one alone fell back. The defect had to stay within about 5 Å across, with at most three further misplaced atoms or empty sites. It sought no saddle over 7 eV. r²SCAN screened the likely hops by single points, and refined the lowest routes by climbing-image elastic bands.", "on the potential": {"forms": 20, "elastic bands": 41}, "in r²SCAN": {"single points": 8, "relaxations": 2, "elastic bands": 4}}, "effective formation energy of its lowest form, eV": {"r²SCAN": 0.63, "PBEsol": 0.83, "RPBE": 0.57, "spread": "0.26 eV, or 39% of their mean size"}, "supercell": [[10.9682, 0.0, 0.0], [-5.4841, 7.2948, 10.9243], [5.4841, -7.2948, 10.9243]], "perfect crystal, in r²SCAN": {"Si": {"mean Bader charge": -0.73, "mean Bader volume": 17.6}, "Hf": {"mean Bader charge": 1.46, "mean Bader volume": 13.4}}, "forms, with energies over each method's lowest": [{"form": 1, "energy, eV": {"r²SCAN": 0.0, "PBEsol": 0.0, "RPBE": 0.0}, "in r²SCAN": {"parts": [{"part": "Si vacancy", "site's multiplicity and symmetry": "4, m2m", "neighbours": {"Si": "2 at 2.06", "Hf": "4 at 2.72, 2 at 2.97"}, "neighbours in the perfect cell": {"Si": "2 at 2.39", "Hf": "4 at 2.69, 2 at 2.95"}, "neighbours' mean Bader charges": {"Si": -1.09, "Hf": 1.46}}], "structure": {"elements, in order": "Si71Hf36", "positions": [[7.312, -3.6777, 13.6522], [7.3121, 3.6574, 11.8346], [1.828, -0.4886, 2.5315], [1.828, 3.6479, 6.3769], [7.3121, 3.657, 15.4668], [1.828, 0.7291, 4.5446], [1.828, -0.7702, 6.3854], [1.828, 3.6483, 10.0187], [12.7963, -3.6479, 8.197], [1.828, 0.7731, 8.2029], [1.828, -0.7757, 10.0193], [1.828, 3.6482, 13.6506], [12.7963, -3.6457, 11.8346], [1.828, 0.7685, 11.8345], [1.828, -0.7756, 13.6497], [7.312, -3.6471, 6.3681], [12.7962, -3.6478, 15.4721], [1.828, 0.7731, 15.4662], [1.828, -0.7702, 17.2838], [7.312, -3.6777, 10.017], [7.3121, 3.6572, 8.2023], [1.828, 0.7291, 19.1248], [-3.6561, 6.8064, 10.2138], [10.9631, -3.661, 13.6561], [-0.0041, 3.6603, 11.8346], [10.9265, -6.5337, 11.8347], [5.4863, -0.7686, 2.741], [5.4854, 3.6513, 6.3839], [-0.0076, 3.6615, 15.4726], [5.4847, 0.7916, 4.5558], [5.473, -0.7748, 6.3625], [5.4962, 3.6525, 10.0167], [5.4858, -3.6454, 8.1954], [5.4838, 0.7679, 8.1937], [5.4864, -0.7793, 10.0143], [5.4962, 3.6524, 13.6526], [5.5117, -3.6899, 11.8346], [5.4854, 0.7724, 11.8345], [5.4865, -0.7794, 13.6546], [10.9695, -3.6437, 6.361], [5.4858, -3.6453, 15.4737], [5.4839, 0.7677, 15.4755], [5.473, -0.775, 17.3066], [10.9631, -3.6612, 10.0131], [-0.0077, 3.6617, 8.1965], [5.4847, 0.7914, 19.1136], [0.0022, 6.5261, 10.0041], [3.6609, -3.6611, 13.6561], [3.6601, 3.6604, 11.8346], [14.6659, -6.5336, 11.8347], [9.1378, -0.7687, 2.741], [-1.8295, 3.6513, 6.384], [3.6637, 3.6615, 15.4726], [9.1395, 0.7914, 4.5558], [9.1512, -0.7749, 6.3626], [-1.8402, 3.6525, 10.0166], [9.1385, -3.6454, 8.1953], [9.1403, 0.7678, 8.1937], [9.1377, -0.7795, 10.0144], [-1.8401, 3.6524, 13.6525], [9.1127, -3.69, 11.8346], [9.1388, 0.7723, 11.8345], [9.1377, -0.7794, 13.6547], [3.6546, -3.6437, 6.361], [9.1385, -3.6453, 15.4738], [9.1403, 0.7678, 15.4754], [9.1512, -0.7748, 17.3066], [3.6609, -3.6611, 10.0131], [3.6636, 3.6617, 8.1965], [9.1396, 0.7916, 19.1135], [3.6538, 6.5262, 10.0042], [7.3121, 1.5318, 13.6553], [7.3121, -1.5498, 11.8345], [7.3121, 1.5447, 17.2884], [7.3121, -1.535, 15.4826], [12.7962, -5.7596, 10.0212], [7.3121, -1.539, 19.115], [7.3121, 1.5353, 2.7238], [1.828, 5.7667, 11.8347], [7.3121, 1.5449, 6.3808], [7.312, -1.5391, 4.5543], [7.3121, 1.5318, 10.0138], [7.3121, -1.5351, 8.1864], [-0.0021, 1.5454, 13.6561], [10.9652, -1.5518, 11.8345], [0.0064, 1.5453, 17.2951], [10.9696, -1.544, 15.4774], [5.4697, -5.7597, 9.9794], [10.9951, -1.5244, 19.1423], [-0.0144, 1.5352, 2.7657], [5.4617, 5.749, 11.8347], [0.0063, 1.5454, 6.374], [10.9951, -1.5245, 4.527], [-0.0021, 1.5455, 10.0129], [10.9696, -1.5441, 8.1917], [3.6581, 1.5454, 13.6562], [3.659, -1.5518, 11.8345], [3.6496, 1.5453, 17.2952], [3.6545, -1.544, 15.4773], [9.1546, -5.7596, 9.9794], [3.629, -1.5243, 19.1423], [3.6704, 1.5352, 2.7657], [-1.8058, 5.7489, 11.8347], [3.6496, 1.5454, 6.374], [3.6291, -1.5245, 4.527], [3.6581, 1.5455, 10.013], [3.6545, -1.5441, 8.1917]]}}}, {"form": 2, "energy, eV": {"r²SCAN": 0.72, "PBEsol": 0.62, "RPBE": 0.65}, "in r²SCAN": {"parts": [{"part": "Si vacancy", "site's multiplicity and symmetry": "4, m2m"}]}}], "hops, with energies likewise": [{"hop": 1, "from form": 1, "to form": 1, "moves": ["Si goes 1.73 Å, from Si's site to Si's site"], "saddle, eV": {"r²SCAN": 0.36, "PBEsol": 0.35, "RPBE": 0.32}, "r²SCAN Vineyard prefactor from form 1, THz": 3.5}, {"hop": 2, "from form": 2, "to form": 2, "moves": ["Si goes 2.52 Å along about ⟨101⟩, from Si's site to Si's site"], "saddle, eV": {"r²SCAN": 1.55, "PBEsol": 1.3, "RPBE": 1.36}, "r²SCAN Vineyard prefactor from form 1, THz": 43.0}, {"hop": 3, "from form": 1, "to form": 2, "moves": ["Si goes 3.23 Å along about ⟨2-10⟩, from Si's site to Si's site"], "saddle, eV": {"r²SCAN": 1.77, "PBEsol": 1.75, "RPBE": 1.63}, "r²SCAN Vineyard prefactor from form 1, THz": 10.0}, {"hop": 4, "from form": 2, "to form": 1, "moves": ["Si goes 3.28 Å, from Si's site to Si's site"], "saddle, eV": {"r²SCAN": 1.89, "PBEsol": 1.86, "RPBE": 1.73}, "r²SCAN Vineyard prefactor from form 1, THz": 12.0}], "directions": {"along a": {"the hops in one period of r²SCAN's route, each in some orientation and sense": [2, 2], "limiting hop": {"r²SCAN": 2, "PBEsol": 2, "RPBE": 2}, "migration barrier, eV": {"r²SCAN": 1.55, "PBEsol": 1.3, "RPBE": 1.36, "spread": "0.25 eV, or 18% of their mean size"}, "form 1 isn't on this route, whose barrier from its own lowest form is, in eV": {"r²SCAN": 0.83, "PBEsol": 0.69, "RPBE": 0.71}, "activation energy, with its formation, eV": {"r²SCAN": 2.18, "PBEsol": 2.13, "RPBE": 1.93, "spread": "0.25 eV, or 12% of their mean size"}, "r²SCAN migration volume": 2.0, "rates": {"r²SCAN unstable mode, i THz": 4.1, "r²SCAN Vineyard prefactor from form 1, in the fixed cell, THz": 43.0, "prefactor with thermal expansion, as used, THz": 79.0, "log10 of the passages over one such saddle each way, per second, over the number of defects in the lowest form": {"100 °C": {"r²SCAN": -7.1, "PBEsol": -3.7, "RPBE": -4.5, "spread": 3.4}, "300 °C": {"r²SCAN": 0.3, "PBEsol": 2.4, "RPBE": 2.0, "spread": 2.1}, "400 °C": {"r²SCAN": 2.3, "PBEsol": 4.1, "RPBE": 3.7, "spread": 1.8}}}, "log10 of the defect's own diffusion coefficient at 300 °C, in cm²/s": {"r²SCAN": -14.9, "PBEsol": -12.7, "RPBE": -13.2}, "limiting saddle, in r²SCAN": {"moving atoms": [{"element": "Si", "off the straight line": 0.0, "neighbours": {"Hf": "2 at 2.58", "Si": "4 at 2.84, 2 at 3.04"}, "Bader charge": -0.41, "Bader volume": 20.1}], "structure": {"elements, in order": "Si71Hf36", "positions": [[7.3135, 3.6473, 11.8335], [7.2814, -6.4203, 11.8518], [1.834, -0.7385, 2.719], [1.8307, 3.6394, 6.3517], [7.312, 3.6508, 15.4778], [1.8391, 0.8217, 4.5444], [1.829, -0.7532, 6.3618], [1.8298, 3.6424, 10.015], [12.8206, -3.6522, 8.2242], [1.8254, 0.7743, 8.1946], [1.8299, -0.7825, 10.0087], [1.8293, 3.6446, 13.654], [12.8233, -3.6459, 11.8319], [1.8373, 0.7536, 11.8339], [1.8335, -0.7788, 13.6564], [7.311, -3.6535, 6.3699], [12.8223, -3.6393, 15.4624], [1.8294, 0.7693, 15.4791], [1.8318, -0.7737, 17.2978], [7.2787, -3.6446, 10.0402], [7.3113, 3.6522, 8.1923], [1.828, 0.7768, 19.1158], [-3.6574, 6.5561, 10.0365], [10.9412, -3.6489, 13.658], [-0.0013, 3.6502, 11.8359], [10.9627, -6.5161, 11.8334], [5.4749, -0.7537, 2.7317], [5.4597, 3.6521, 6.3414], [-0.0018, 3.6523, 15.4749], [5.4823, 0.7823, 4.557], [5.4867, -0.7744, 6.3711], [5.4842, 3.644, 10.0121], [5.4814, -3.6395, 8.2139], [5.4831, 0.7533, 8.2039], [5.4731, -0.8216, 10.0213], [5.4828, 3.6476, 13.6564], [6.3975, -3.647, 12.7455], [5.4782, 0.7389, 11.8465], [5.5147, -0.8735, 13.6382], [10.969, -3.6522, 6.3733], [5.5174, -3.6502, 15.4499], [5.4854, 0.7391, 15.4535], [5.4842, -0.7768, 17.2983], [10.942, -3.6555, 10.0276], [0.0011, 3.6534, 8.1957], [5.4803, 0.7737, 19.1163], [-0.0013, 6.5255, 10.0107], [3.6905, -3.6617, 13.6133], [3.6586, 3.6518, 11.8357], [14.6401, -6.4576, 11.8317], [9.1292, -0.7539, 2.7167], [-1.8164, 3.6488, 6.3502], [3.66, 3.6543, 15.4778], [9.1087, 0.7552, 4.5736], [9.1365, -0.7869, 6.3805], [-1.832, 3.6405, 10.0121], [9.1284, -3.6488, 8.2156], [9.1438, 0.7866, 8.1852], [9.1716, -0.7556, 9.9921], [-1.8307, 3.6431, 13.6542], [9.1058, -3.6331, 11.8768], [9.1511, 0.7538, 11.849], [9.1243, -0.8371, 13.6582], [3.6458, -3.6512, 6.3653], [9.132, -3.6429, 15.458], [9.1391, 0.7488, 15.4642], [9.1455, -0.7776, 17.2999], [3.6642, -3.652, 10.0319], [3.6663, 3.6512, 8.2004], [9.1347, 0.7775, 19.1142], [3.6571, 6.5459, 10.0257], [7.3107, 1.5393, 13.6545], [7.3577, -1.4576, 11.7809], [7.3074, 1.5342, 17.2865], [7.3149, -1.53, 15.5057], [12.7846, -5.7606, 10.0107], [7.3143, -1.546, 19.1187], [7.3036, 1.5438, 2.7309], [1.8202, 5.7526, 11.8323], [7.3065, 1.5457, 6.3782], [7.3068, -1.5414, 4.5505], [7.3092, 1.5312, 10.017], [7.3155, -1.5436, 8.1924], [0.0078, 1.5421, 13.6576], [10.9768, -1.5438, 11.8348], [-0.0022, 1.5459, 17.2954], [10.9799, -1.5342, 15.4792], [5.4812, -5.7649, 9.9841], [10.9729, -1.5342, 19.1276], [-0.0456, 1.4575, 2.7848], [5.4856, 5.7555, 11.8354], [-0.0034, 1.5436, 6.3732], [10.9712, -1.5313, 4.5487], [0.0053, 1.5413, 10.0151], [10.9738, -1.5458, 8.1875], [3.6555, 1.548, 13.6592], [3.632, -1.5313, 11.838], [3.6638, 1.5389, 17.2883], [3.6565, -1.5384, 15.4769], [9.1398, -5.7564, 10.013], [3.6483, -1.5389, 19.1259], [3.6803, 1.5312, 2.7278], [-1.8275, 5.7469, 11.8307], [3.6624, 1.5381, 6.3897], [3.6505, -1.5361, 4.5483], [3.6616, 1.5361, 10.0173], [3.6498, -1.5382, 8.176]]}}}, "along b": {"the hops in one period of r²SCAN's route, each in some orientation and sense": [3, 2, 3, 1], "limiting hop": {"r²SCAN": 3, "PBEsol": 3, "RPBE": 3}, "migration barrier, eV": {"r²SCAN": 1.77, "PBEsol": 1.75, "RPBE": 1.63, "spread": "0.14 eV, or 8% of their mean size"}, "activation energy, with its formation, eV": {"r²SCAN": 2.4, "PBEsol": 2.57, "RPBE": 2.2, "spread": "0.38 eV, or 16% of their mean size"}, "r²SCAN migration volume": 4.3, "rates": {"r²SCAN unstable mode, i THz": 4.7, "r²SCAN Vineyard prefactor from form 1, in the fixed cell, THz": 10.0, "prefactor with thermal expansion, as used, THz": 37.0, "log10 of the passages over one such saddle each way, per second, over the number of defects in the lowest form": {"100 °C": {"r²SCAN": -10.3, "PBEsol": -10.0, "RPBE": -8.4, "spread": 1.9}, "300 °C": {"r²SCAN": -2.0, "PBEsol": -1.8, "RPBE": -0.8, "spread": 1.2}, "400 °C": {"r²SCAN": 0.3, "PBEsol": 0.5, "RPBE": 1.4, "spread": 1.1}}}, "log10 of the defect's own diffusion coefficient at 300 °C, in cm²/s": {"r²SCAN": -16.5, "PBEsol": -16.3, "RPBE": -15.3}, "limiting saddle, in r²SCAN": {"moving atoms": [{"element": "Si", "off the straight line": 0.59, "neighbours": {"Si": "2 at 2.29, 1 at 2.64", "Hf": "2 at 2.64, 1 at 2.89"}, "Bader charge": -0.67, "Bader volume": 19.5}], "structure": {"elements, in order": "Si71Hf36", "positions": [[7.331, -3.6084, 13.8774], [7.3049, 3.6484, 11.8346], [1.8182, -0.5135, 2.5464], [1.8206, 3.6438, 6.3972], [7.3047, 3.6501, 15.4536], [1.825, 0.725, 4.5513], [1.8205, -0.7748, 6.3827], [1.8223, 3.6421, 10.02], [12.8264, -3.6556, 8.2196], [1.8177, 0.7721, 8.2018], [1.817, -0.7844, 10.0077], [1.8223, 3.6421, 13.6492], [12.8247, -3.6485, 11.8346], [1.8228, 0.7421, 11.8346], [1.817, -0.7844, 13.6615], [7.3047, -3.651, 6.3478], [12.8264, -3.6556, 15.4496], [1.8177, 0.7722, 15.4674], [1.8204, -0.7748, 17.2865], [7.331, -3.6084, 9.7918], [7.3047, 3.6501, 8.2156], [1.825, 0.725, 19.1179], [-3.6659, 6.7813, 10.1985], [10.9688, -3.6687, 13.6678], [-0.0102, 3.6538, 11.8346], [10.9164, -6.5258, 11.8346], [5.4736, -0.7668, 2.7404], [5.4952, 3.6478, 6.4045], [-0.0153, 3.6588, 15.4612], [5.4705, 0.7947, 4.5481], [5.4598, -0.7719, 6.3513], [5.4833, 3.6419, 10.021], [5.4469, -3.6437, 8.1735], [5.4752, 0.7352, 8.2099], [5.4815, -0.8649, 10.035], [5.4833, 3.6419, 13.6482], [6.6781, -4.4018, 11.8346], [5.4827, 0.7297, 11.8346], [5.4815, -0.8649, 13.6342], [10.9793, -3.647, 6.3404], [5.4469, -3.6437, 15.4957], [5.4751, 0.7352, 15.4593], [5.4598, -0.7719, 17.3179], [10.9689, -3.6687, 10.0014], [-0.0153, 3.6588, 8.2081], [5.4705, 0.7946, 19.1212], [-0.0105, 6.528, 10.0046], [3.6752, -3.6584, 13.6332], [3.6516, 3.6501, 11.8346], [14.6735, -6.5009, 11.8346], [9.1326, -0.7619, 2.735], [-1.8518, 3.6466, 6.407], [3.661, 3.6543, 15.463], [9.1185, 0.7888, 4.5644], [9.1495, -0.777, 6.3565], [-1.8462, 3.6427, 10.0239], [9.1821, -3.656, 8.1544], [9.1353, 0.7704, 8.1902], [9.133, -0.7808, 10.0042], [-1.8462, 3.6427, 13.6453], [9.2104, -3.6713, 11.8346], [9.1274, 0.7434, 11.8346], [9.133, -0.7808, 13.665], [3.6323, -3.6482, 6.3379], [9.182, -3.656, 15.5148], [9.1353, 0.7704, 15.479], [9.1495, -0.777, 17.3128], [3.6752, -3.6585, 10.036], [3.661, 3.6543, 8.2062], [9.1185, 0.7888, 19.1048], [3.6485, 6.5329, 10.0099], [7.3015, 1.5191, 13.6522], [7.3526, -1.5957, 11.8346], [7.2969, 1.5383, 17.2823], [7.3071, -1.5161, 15.5179], [12.7863, -5.7657, 10.0257], [7.3034, -1.5394, 19.1213], [7.3022, 1.5291, 2.7192], [1.8197, 5.7614, 11.8346], [7.2969, 1.5383, 6.3869], [7.3034, -1.5394, 4.5479], [7.3015, 1.5191, 10.017], [7.3071, -1.5161, 8.1514], [-0.01, 1.5375, 13.655], [10.9691, -1.5512, 11.8346], [-0.0035, 1.5462, 17.2871], [10.962, -1.5512, 15.4831], [5.4698, -5.7856, 9.9448], [10.9873, -1.527, 19.1463], [-0.0143, 1.5092, 2.8002], [5.4487, 5.7391, 11.8346], [-0.0035, 1.5462, 6.3821], [10.9874, -1.527, 4.5229], [-0.01, 1.5375, 10.0142], [10.962, -1.5512, 8.1861], [3.6557, 1.5305, 13.654], [3.6034, -1.527, 11.8346], [3.6476, 1.5411, 17.2832], [3.6423, -1.5427, 15.4938], [9.1236, -5.7449, 9.9926], [3.6175, -1.5296, 19.1485], [3.6395, 1.5499, 2.7523], [-1.8129, 5.7466, 11.8346], [3.6476, 1.5411, 6.3861], [3.6175, -1.5296, 4.5208], [3.6557, 1.5305, 10.0152], [3.6423, -1.5427, 8.1754]]}}}, "along c": {"the hops in one period of r²SCAN's route, each in some orientation and sense": [1, 1], "limiting hop": {"r²SCAN": 1, "PBEsol": 1, "RPBE": 1}, "migration barrier, eV": {"r²SCAN": 0.36, "PBEsol": 0.35, "RPBE": 0.32, "spread": "0.04 eV, or 10% of their mean size"}, "activation energy, with its formation, eV": {"r²SCAN": 0.99, "PBEsol": 1.17, "RPBE": 0.89, "spread": "0.29 eV, or 28% of their mean size"}, "r²SCAN migration volume": 1.0, "rates": {"r²SCAN unstable mode, i THz": 3.9, "r²SCAN Vineyard prefactor from form 1, in the fixed cell, THz": 3.5, "prefactor with thermal expansion, as used, THz": 4.8, "log10 of the passages over one such saddle each way, per second, over the number of defects in the lowest form": {"100 °C": {"r²SCAN": 7.8, "PBEsol": 8.0, "RPBE": 8.3, "spread": 0.5}, "300 °C": {"r²SCAN": 9.5, "PBEsol": 9.6, "RPBE": 9.8, "spread": 0.3}, "400 °C": {"r²SCAN": 10.0, "PBEsol": 10.1, "RPBE": 10.3, "spread": 0.3}}}, "log10 of the defect's own diffusion coefficient at 300 °C, in cm²/s": {"r²SCAN": -5.9, "PBEsol": -5.9, "RPBE": -5.6}, "limiting saddle, in r²SCAN": {"moving atoms": [{"element": "Si", "off the straight line": 0.0, "neighbours": {"Hf": "4 at 2.62", "Si": "2 at 2.65"}, "Bader charge": -0.9, "Bader volume": 21.2}], "structure": {"elements, in order": "Si71Hf36", "positions": [[7.3121, -3.6504, 13.663], [7.3121, 3.6504, 11.8269], [1.828, -0.0001, 1.8208], [1.828, 3.6446, 6.3681], [7.3121, 3.6736, 15.4616], [1.828, 0.5788, 4.4091], [1.828, -0.7495, 6.3576], [1.828, 3.6403, 10.0104], [12.7962, -3.6465, 8.1964], [1.828, 0.7677, 8.1938], [1.828, -0.776, 10.0175], [1.828, 3.641, 13.6545], [12.7962, -3.641, 11.8354], [1.828, 0.7695, 11.8361], [1.828, -0.7696, 13.6538], [7.3121, -3.6483, 6.3693], [12.7962, -3.6403, 15.4795], [1.8281, 0.776, 15.4724], [1.828, -0.7677, 17.2962], [7.3121, -3.6736, 10.0283], [7.3121, 3.6501, 8.1976], [1.828, 0.7495, 19.1323], [-3.656, 6.716, 10.1565], [10.9738, -3.6403, 13.657], [0.0057, 3.6403, 11.8329], [10.9584, -6.5299, 11.83], [5.4744, -0.7648, 2.7356], [5.4807, 3.6463, 6.3783], [-0.0082, 3.6582, 15.4769], [5.4948, 0.7722, 4.5623], [5.4779, -0.7935, 6.3666], [5.4885, 3.6318, 10.0088], [5.4844, -3.6505, 8.2053], [5.4754, 0.7678, 8.181], [5.4845, -0.7759, 10.0118], [5.5057, 3.6685, 13.65], [5.5057, -3.6684, 11.8399], [5.4847, 0.7757, 11.833], [5.4847, -0.7756, 13.6569], [10.9685, -3.6443, 6.3603], [5.4885, -3.6319, 15.4811], [5.4845, 0.7758, 15.4781], [5.4753, -0.7678, 17.3089], [10.96, -3.6581, 10.0129], [-0.0034, 3.6485, 8.1874], [5.4779, 0.7935, 19.1233], [0.0107, 6.5226, 10.0033], [3.6504, -3.6403, 13.657], [3.6504, 3.6403, 11.8329], [14.634, -6.5299, 11.83], [9.1499, -0.7648, 2.7356], [-1.8246, 3.6464, 6.3783], [3.6642, 3.6582, 15.477], [9.1294, 0.7722, 4.5623], [9.1463, -0.7935, 6.3667], [-1.8324, 3.6318, 10.0088], [9.1399, -3.6505, 8.2053], [9.1489, 0.7679, 8.181], [9.1397, -0.7758, 10.0118], [-1.8496, 3.6684, 13.65], [9.1185, -3.6685, 11.8399], [9.1395, 0.7757, 11.8331], [9.1395, -0.7757, 13.6568], [3.6558, -3.6443, 6.3603], [9.1357, -3.6318, 15.4811], [9.1397, 0.7758, 15.4781], [9.1489, -0.7679, 17.3089], [3.6642, -3.6582, 10.0129], [3.6594, 3.6484, 8.1874], [9.1463, 0.7935, 19.1233], [3.6454, 6.5226, 10.0033], [7.3121, 1.5358, 13.6548], [7.3121, -1.5358, 11.8351], [7.3121, 1.5437, 17.2944], [7.3121, -1.5225, 15.4848], [12.7962, -5.7523, 10.0166], [7.3121, -1.5451, 19.1103], [7.3121, 1.5399, 2.7309], [1.828, 5.7549, 11.8348], [7.3121, 1.5451, 6.3797], [7.3121, -1.5425, 4.5491], [7.3121, 1.5225, 10.0051], [7.3121, -1.5437, 8.1955], [-0.0017, 1.5433, 13.6571], [10.9665, -1.5433, 11.8328], [0.0066, 1.5446, 17.3009], [10.9699, -1.5357, 15.4839], [5.4807, -5.7658, 10.0166], [10.9914, -1.5336, 19.1437], [-0.0457, 1.5644, 2.7631], [5.4383, 5.7304, 11.8026], [0.0232, 1.5336, 6.3462], [10.9648, -1.529, 4.5491], [0.0017, 1.5357, 10.006], [10.9747, -1.5446, 8.189], [3.6578, 1.5433, 13.6571], [3.6578, -1.5433, 11.8328], [3.6495, 1.5446, 17.301], [3.6543, -1.5357, 15.4839], [9.1435, -5.7658, 10.0166], [3.6329, -1.5336, 19.1437], [3.7018, 1.5644, 2.7631], [-1.7823, 5.7304, 11.8026], [3.6329, 1.5336, 6.3462], [3.6594, -1.529, 4.549], [3.6543, 1.5357, 10.006], [3.6495, -1.5446, 8.1889]]}}}}, "for reference, copper's vacancy, calculated alike": {"migration barrier, eV": {"r²SCAN": 0.81, "PBEsol": 0.82, "RPBE": 0.69}, "activation energy, with its formation, eV": {"r²SCAN": 1.96, "PBEsol": 2.07, "RPBE": 1.68}}, "run_times": ["r²SCAN relaxation of the crystal, and its stresses in each functional, in our DFT code (6 atoms): 218 s on 16 vCPUs (AMD EPYC).", "r²SCAN relaxation in our DFT code (108 atoms): 17 s on 16 vCPUs (AMD EPYC).", "r²SCAN single point, with a search for lower electronic states, in our DFT code (108 atoms): 450 s on 16 vCPUs (Intel Xeon).", "PBEsol single point, with a search for lower electronic states, in our DFT code (108 atoms): 221 s on 16 vCPUs (AMD EPYC).", "RPBE single point, with a search for lower electronic states, in our DFT code (108 atoms): 243 s on 16 vCPUs (AMD EPYC).", "r²SCAN vibrations in our DFT code, 6 runs (107 to 108 atoms): 20 to 442 s each on one H200.", "search for forms and paths on a learned potential (107 atoms): 366 s on 16 vCPUs (Intel Xeon).", "r²SCAN single points on proposed structures in our DFT code, 2 runs (107 atoms): 87 to 236 s each on 16 vCPUs (AMD EPYC).", "r²SCAN relaxation in our DFT code, 2 runs (107 atoms): 10 to 16 s each on one H200.", "r²SCAN climbing-image elastic band in our DFT code, 3 runs (107 atoms): 21 to 30 s each on one H200.", "r²SCAN climbing-image elastic band in our DFT code (107 atoms): 18 s on one H100.", "r²SCAN single point, with a search for lower electronic states, in our DFT code, 6 runs (107 atoms): 21 to 26 s each on one H200.", "PBEsol single point, with a search for lower electronic states, in our DFT code, 6 runs (107 atoms): 14 to 22 s each on one H200.", "RPBE single point, with a search for lower electronic states, in our DFT code, 6 runs (107 atoms): 14 to 31 s each on one H200."]}